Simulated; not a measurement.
{"formula": "Sc7BiP5", "space_group": "Cmcm", "property": "Bader charges", "method": {"name": "r²SCAN, with Bader's analysis of the density", "program": "our DFT code", "known_error": "In our tests on over 100 crystals, our DFT code's and VASP's mean charges of an element differed by 0.01 e in the median, and by about 0.3 e at most, in perchlorates, where our DFT code's match a calculation with all the electrons."}, "notes": ["Sites are numbered by element in the order of the structure's list, and are given only where an element's atoms differ by 0.05 e or more.", "A Bader charge is not an oxidation state: in a salt it's usually smaller, and in an alloy it also counts how the atoms share the space.", "Our own script averages the atoms' charges, and gives any maximum of the density on a bond between two like atoms of a non-metal or metalloid to those atoms.", "Electrons between the atoms, as in an electride, count as an atom's unless the density has a maximum there.", "The values leave out spin–orbit coupling."], "structure": {"cell": {"a": 3.828, "b": 12.425, "c": 22.407}, "sites": [["Sc", "4c", 0, 0.4822, 0.25], ["Sc", "8f", 0, 0.0916, 0.6034], ["Sc", "8f", 0, 0.1706, 0.1715], ["Sc", "8f", 0, 0.3638, 0.5344], ["Bi", "4c", 0, 0.7995, 0.25], ["P", "4a", 0, 0, 0], ["P", "8f", 0, 0.272, 0.0726], ["P", "8f", 0, 0.4591, 0.6409]], "relaxed_in": "r²SCAN", "starting_structure": "a guess, made by putting other elements into another crystal's structure, and relaxing or resizing it with learned potentials"}, "values": {"mean_charges_e": {"Sc": 1.57, "Bi": -1.7, "P": -1.85}, "charges_of_unlike_sites_e": {"Sc1": 1.42, "Sc2": 1.67, "Sc3": 1.41, "Sc4": 1.69, "P1": -1.78, "P2": -1.83, "P3": -1.91}, "mean_basin_volumes_Å3": {"Sc": 12.1, "Bi": 41.6, "P": 28.0}}, "ground_state": {"method": "r²SCAN", "program": "our DFT code", "energy_above_hull_meV_per_atom": 0, "magnetic_order": "none"}, "run_times": {"this_property": ["Our DFT code, r²SCAN single point with Bader charges (26 atoms, 216 k-points): 34 s on 16 vCPUs (AMD EPYC)."]}}